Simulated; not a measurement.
{"formula": "K2Pd3PaS6", "space_group": "Fmmm", "property": "Bader charges", "method": {"name": "r²SCAN, with Bader's analysis of the density", "program": "our DFT code", "known_error": "In our tests on over 100 crystals, our DFT code's and VASP's mean charges of an element differed by 0.01 e in the median, and by about 0.3 e at most, in perchlorates, where our DFT code's match a calculation with all the electrons."}, "notes": ["Sites are numbered by element in the order of the structure's list, and are given only where an element's atoms differ by 0.05 e or more.", "A Bader charge is not an oxidation state: in a salt it's usually smaller, and in an alloy it also counts how the atoms share the space.", "Our own script averages the atoms' charges, and gives any maximum of the density on a bond between two like atoms of a non-metal or metalloid to those atoms.", "Electrons between the atoms, as in an electride, count as an atom's unless the density has a maximum there.", "The values leave out spin–orbit coupling.", "The remaining notes are on the crystal's structure and ground state.", "Few compounds of Pa have been made, so a missing competing phase is likelier than usual."], "caution": "The crystal's structure or ground state is in some doubt; see the notes after the results.", "structure": {"cell": {"a": 9.759, "b": 14.198, "c": 16.757}, "sites": [["K", "8f", 0.25, 0.25, 0.25], ["K", "8h", 0, 0.2096, 0], ["Pd", "8g", 0.3243, 0, 0], ["Pd", "16n", 0.1608, 0, 0.1569], ["Pa", "8i", 0, 0, 0.3307], ["S", "16m", 0, 0.1147, 0.2015], ["S", "32p", 0.1865, 0.1147, 0.3976]], "relaxed_in": "r²SCAN", "starting_structure": "a guess, made by putting other elements into another crystal's structure, and relaxing or resizing it with learned potentials"}, "values": {"mean_charges_e": {"K": 0.86, "Pd": 0.26, "Pa": 2.26, "S": -0.79}, "charges_of_unlike_sites_e": {"K1": 0.83, "K2": 0.89}, "mean_basin_volumes_Å3": {"K": 22.0, "Pd": 19.9, "Pa": 18.4, "S": 27.8}}, "ground_state": {"method": "r²SCAN", "program": "our DFT code", "energy_above_hull_meV_per_atom": 9, "magnetic_order": "none"}, "notes_on_the_results": {"notes": ["The remaining notes are on the crystal's structure and ground state.", "The ground state's Fermi level lies about 0.2 eV above a gap of about 1.1 eV, with 2 electrons between them for every 24 atoms. r²SCAN puts the filled 5f levels of protactinium too high and the empty ones too low, which can close a gap."]}, "run_times": {"this_property": ["Our DFT code, r²SCAN single point with Bader charges (24 atoms, 189 k-points): 54 s on 16 vCPUs (Intel Xeon)."]}}